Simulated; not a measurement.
{"formula": "SrBAsO5", "space_group": "P3_121", "property": "Bader charges", "method": {"name": "r²SCAN, with Bader's analysis of the density", "program": "our DFT code", "known_error": "In our tests on over 100 crystals, our DFT code's and VASP's mean charges of an element differed by 0.01 e in the median, and by about 0.3 e at most, in perchlorates, where our DFT code's match a calculation with all the electrons."}, "notes": ["Sites are numbered by element in the order of the structure's list, and are given only where an element's atoms differ by 0.05 e or more.", "A Bader charge is not an oxidation state: in a salt it's usually smaller, and in an alloy it also counts how the atoms share the space.", "Our own script averages the atoms' charges, and gives any maximum of the density on a bond between two like atoms of a non-metal or metalloid to those atoms.", "The remaining notes are on the crystal's structure and ground state.", "The gap in r²SCAN is typically 20 to 30% too narrow, by our tests."], "structure": {"cell": {"a": 7.049, "c": 6.962}, "sites": [["Sr", "3a", 0.3933, 0, "1/3"], ["B", "3a", 0.8988, 0, "1/3"], ["As", "3b", 0.4105, 0, "5/6"], ["O", "3b", 0.9685, 0, "5/6"], ["O", "6c", 0.145, 0.6, 0.3284], ["O", "6c", 0.153, 0.3371, 0.0235]], "relaxed_in": "r²SCAN", "starting_structure": "a guess, made by putting other elements into another crystal's structure, and relaxing or resizing it with learned potentials"}, "values": {"mean_charges_e": {"Sr": 1.71, "B": 2.44, "As": 2.83, "O": -1.4}, "charges_of_unlike_sites_e": {"O1": -1.65, "O2": -1.27, "O3": -1.4}, "mean_basin_volumes_Å3": {"Sr": 16.7, "B": 1.2, "As": 7.8, "O": 14.8}}, "ground_state": {"method": "r²SCAN", "program": "our DFT code", "energy_above_hull_meV_per_atom": 0, "magnetic_order": "none"}, "run_times": {"this_property": ["Our DFT code, r²SCAN single point with Bader charges (24 atoms, 144 k-points): 50 s on 4 vCPUs (AMD EPYC)."]}}